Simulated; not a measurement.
{"reaction": "Cu(iPr-amd) + SiH2Cl2 → CuCl + SiH2ClN(C(CH3)(NCH(CH3)2))(CH(CH3)2)", "what": "Exchange of ligands in the gas: iPr-amd on Cu changes places with Cl on the Si of SiH2Cl2.", "abbreviations": {"iPr-amd": "N,N'-diisopropylacetamidinate, C8H17N2"}, "about": "One reaction of two uncharged molecules in the gas. The first is a precursor for atomic layer or chemical vapour deposition, a fragment of one or the product of its earlier exchanges, and the other a co-reactant, etchant, by-product or radical that it may meet. Such reactions run where doses overlap, and are only analogues of those on a surface. The reaction was listed by rule, so the same pair may react faster in another way, and its molecules may never have been made. Each is taken as a monomer, though some, such as BH3 and many of Al's, dimerise. Formulas show which atoms are joined, and no multiple bonds.", "method": {"program": "PySCF 2.15.1, in Gaussian basis sets with density fitting. Elements beyond Kr have scalar-relativistic core potentials, and lighter ones no relativity.", "search": "The learned potential OrbMol-v2 searched each molecule's shapes, conformers and spins. It sought the path from random guesses with the bonds half made, and by drawing the free molecules together, and followed each saddle down on both sides. Isomers of one complex are taken to interconvert freely.", "structures": "The lowest few forms of each molecule and the lowest path's saddles were relaxed in ωB97X-D3(BJ), in def2-TZVP with def2-SVP on C and H. So were that path's intermediates, and the reactants' complex and the deepest one where the potential binds them by over 34 kJ/mol, in one whole spin. That functional also gave the harmonic vibrations (by finite differences), the dipoles, the Mayer bond orders and the Hirshfeld charges, whose free atoms are spherical, spin-restricted Hartree–Fock ones.", "energies": "Single points on those structures in def2-TZVPD, with no counterpoise correction. ωB97M-V is the main method, and each molecule has the spin that is lowest in it. Open shells are unrestricted, and so is a singlet saddle, pair's complex or molecule with a partly filled d shell, where ωB97X-D3(BJ) finds that lower. Those states were tested for stability only in that functional, from which the others start. The d⁰ molecules of Cr, Ru and Os were tested too, unless a doubt says otherwise, but are taken as open shells only where all four functionals prefer that by 8 kJ/mol or more, since exact exchange favours it. Other singlet molecules are restricted and untested. r²SCAN has no exact exchange, and usually puts barriers too low. Spin–orbit coupling is left out, but for the levels of free O, OH and halogen atoms, which are from separate first-order PBE0 runs in our DFT code.", "thermal_terms": "Ideal gases at 1 bar, of rigid rotors with unscaled harmonic vibrations, each in one conformer. The entropy of modes under about 100 cm⁻¹ is damped by Grimme's formula. All the methods share these terms.", "rates": "Transition-state theory from the free reactants over each saddle, with Eckart's tunnelling. That is in series with their meeting, as hard spheres 5 Å across, and with the products' parting, by detailed balance with such a meeting (or for a single product, with its falling apart at kT/h). They're forward rates, in the limit of high pressure, with any complex in a steady state. An error of 10 kJ/mol changes one eightfold at 300 °C. The shared entropies' error can be tenfold too, and isn't in the spread."}, "known_errors": ["Against measurements on small molecules, ωB97M-V missed three of our five marks. Its reaction enthalpies are off by 7 kJ/mol on average (8%) in 27 cases with no transition metal, which passed, and by 20 (24%) in 14 with one, which missed. Its 16 rates of abstraction are off threefold on average, which passed. Its 12 other rates are off twentyfold, and their changes between like cases by 106%, which missed. The worst are its only two of transition metals: Ti(NMe2)4 with NH3 is ten million times too slow, for no known reason, and Fe(CO)4 with H2, which changes spin, 20,000 times too fast. Its 20 activation energies are off by 7 kJ/mol (42%), which missed. In that order CCSD(T), which lacks that Ti case, is off by 6%, 16%, elevenfold, eightfold and 21%. Four more cases have no calculated rate. Nearly all the rates are of silanes and germanes, and none is of Mo, W, Ru, Rh or Ir, nor of an exchange between centres, a silylation, an addition to an oxo or a transfer of O.", "In 47 random cases with a rate, most of them small, a separate search from other random starts gave one over ten times higher in 1 (2%), by 300,000 times, and over ten times lower in 2.", "DFT refines only the potential's lowest saddle for a stage, unless that fails. "], "molecules": {"Cu(iPr-amd)": {"spin": "singlet", "reacting_bonds": ["Cu–N 2.02 Å, order 0.49; summed over that group's 2 donor atoms, 0.97"], "charges_e": ["Cu +0.36"], "dipole_D": 0.46, "symmetry_number": 2}, "SiH2Cl2": {"spin": "singlet", "reacting_bonds": ["Si–Cl 2.04 Å, order 1.18"], "charges_e": ["Si +0.35"], "dipole_D": 1.23, "symmetry_number": 2}, "CuCl": {"spin": "singlet", "reacting_bonds": ["Cu–Cl 2.08 Å, order 0.94"], "charges_e": ["Cu +0.42"], "dipole_D": 5.57, "symmetry_number": 1}, "SiH2ClN(C(CH3)(NCH(CH3)2))(CH(CH3)2)": {"spin": "singlet", "reacting_bonds": ["Si–N 1.81 Å, order 0.87; summed over that group's 2 donor atoms, 1.38"], "charges_e": ["Si +0.32"], "dipole_D": 6.45, "symmetry_number": 1}}, "reaction_enthalpy_at_298_K_kJ_mol": {"ωB97M-V": -51.5, "PW6B95-D3(BJ)": -51.9, "PBE0-D3(BJ)": -52.5, "r²SCAN-D4": -35.8, "range": "16.7 kJ/mol, 35% of their mean size", "signs": "agree"}, "of_which_zero_point_kJ_mol": 5.3, "reaction_entropy_at_298_K_J_mol_K": -17.1, "ωB97M-V_reaction_free_energy_at_1_bar_kJ_mol": {"100 °C": -45.2, "200 °C": -43.5, "300 °C": -41.9, "400 °C": -40.3}, "paths": [{"whole_spin": "singlet", "tries": 140, "path": "The lowest found. A lower one may exist.", "stages": [{"saddle_between": "the reactants' complex and the products' complex, by descents in DFT", "imaginary_mode_cm-1": "95i", "enthalpy_over_the_free_reactants_at_298_K_kJ_mol": {"ωB97M-V": -42.8, "PW6B95-D3(BJ)": -46.9, "PBE0-D3(BJ)": -52.7, "r²SCAN-D4": -67.8, "range": "25.0 kJ/mol, 48% of their mean size", "signs": "agree"}, "of_which_zero_point_kJ_mol": 6.4, "entropy_at_298_K_J_mol_K": -193.5, "parting": ["Cu–N 1.89 Å, order 0.66; summed over that group's 2 donor atoms, 0.72", "Si–Cl 2.04 Å, order 1.18"], "forming": ["Cu–Cl 3.13 Å, order 0.03", "Si–N 2.60 Å, order 0.22"], "other_bonds_between_the_two": ["Cu–Si 2.35 Å, order 0.51", "Cu–H 1.57 Å, order 0.41"], "charge_on_the_first_reactants_atoms_e": 0.12, "structure_Å": "Cu 0.00 0.00 0.00; C -3.60 -1.84 -0.18; H -3.70 -2.69 -0.85; H -3.92 -2.15 0.83; H -4.28 -1.05 -0.51; C -2.16 -1.35 -0.14; N -1.13 -2.18 -0.07; C -1.37 -3.60 0.18; H -2.40 -3.75 0.53; C -1.20 -4.45 -1.09; H -1.86 -4.08 -1.89; H -1.45 -5.50 -0.89; H -0.17 -4.41 -1.47; C -0.48 -4.10 1.33; H -0.64 -3.49 2.23; H -0.70 -5.15 1.57; H 0.59 -4.03 1.07; N -1.89 -0.04 -0.16; C -2.86 1.03 -0.33; H -3.64 0.72 -1.05; C -3.54 1.38 1.00; H -4.27 2.20 0.88; H -2.78 1.69 1.74; H -4.07 0.51 1.42; C -2.15 2.24 -0.92; H -2.85 3.08 -1.08; H -1.36 2.59 -0.23; H -1.68 1.98 -1.88; Cl 0.08 -1.38 -2.80; Si 1.20 -1.69 -1.12; H 1.30 -3.02 -0.56; H 1.48 -0.53 -0.05; Cl 3.13 -1.41 -1.87"}], "lowest_complexes_found": [{"what": "the products' complex", "enthalpy_over_the_free_reactants_at_298_K_kJ_mol": {"ωB97M-V": -207.5, "PW6B95-D3(BJ)": -206.9, "PBE0-D3(BJ)": -211.3, "r²SCAN-D4": -224.5, "range": "17.6 kJ/mol, 8% of their mean size", "signs": "agree"}, "entropy_at_298_K_J_mol_K": -181.6, "parting": ["Cu–N 1.93 Å, order 0.56", "Si–Cl 3.91 Å, order 0.03"], "forming": ["Cu–Cl 2.10 Å, order 0.96", "Si–N 1.74 Å, order 1.01; summed over that group's 2 donor atoms, 1.03"], "charge_on_the_first_reactants_atoms_e": 0.4}, {"what": "the reactants' complex", "enthalpy_over_the_free_reactants_at_298_K_kJ_mol": {"ωB97M-V": -85.3, "PW6B95-D3(BJ)": -87.8, "PBE0-D3(BJ)": -99.9, "r²SCAN-D4": -131.0, "range": "45.7 kJ/mol, 45% of their mean size", "signs": "agree"}, "entropy_at_298_K_J_mol_K": -171.4, "parting": ["Cu–N 1.97 Å, order 0.56; summed over that group's 2 donor atoms, 1.06", "Si–Cl 2.04 Å, order 1.17"], "forming": ["Cu–Cl 3.29 Å, order 0.02", "Si–N 3.66 Å, order 0.03; summed over that group's 2 donor atoms, 0.05"], "other_bonds_between_the_two": ["Cu–Si 2.29 Å, order 0.61", "Cu–H 1.54 Å, order 0.44"], "charge_on_the_first_reactants_atoms_e": 0.08}]}], "rates": {"°C": [100, 200, 300, 400], "log10_rate_constant_cm3_per_molecule_and_s": {"ωB97M-V": [-10.6, -11.7, -12.4, -12.9], "PW6B95-D3(BJ)": [-10.2, -11.3, -12.1, -12.6], "PBE0-D3(BJ)": [-9.7, -10.7, -11.5, -12.2], "r²SCAN-D4": [-9.6, -9.6, -10.2, -11.0], "range": [1.0, 2.1, 2.2, 1.9]}, "ωB97M-V_log10_chance_per_collision": [-1.1, -2.2, -3.0, -3.5], "ωB97M-V_limited_at_300_°C_by": "a saddle", "ωB97M-V_tunnelling_factor_at_the_highest_saddle": [1.0, 1.0, 1.0, 1.0]}, "doubts": ["Some of these results are doubtful; see the notes after them."], "notes_on_the_results": {"doubts": ["DFT didn't confirm the potential's lowest saddle for a stage of the singlet path, so the one given is from its next, which was up to 39 kJ/mol higher.", "Its highest saddle lies below the free reactants in electronic energy, where transition-state theory overstates the rate. No barrier was sought on the way into the complex before it.", "At 100 °C and 1 bar a complex's free energy in ωB97M-V is 94 kJ/mol under both the free reactants' and the products'. So once collisions have cooled it the pair can be held there, and the products may come far more slowly than this rate, which counts only free reactants."]}, "run_times": ["search over shapes, conformers and spins, with the learned potential OrbMol-v2, 2 runs (28 to 31 atoms): 116 to 275 s each on 16 vCPUs (AMD EPYC).", "ωB97X-D3(BJ) relaxations and vibrations, and single points in four functionals, in PySCF, 3 runs (2 to 31 atoms): 22 to 2,774 s each on 16 vCPUs (AMD EPYC).", "search over shapes, conformers and spins, with the learned potential OrbMol-v2, 2 runs (2 to 5 atoms): 8 to 13 s each on 4 vCPUs (AMD EPYC, Intel Xeon).", "ωB97X-D3(BJ) relaxations and vibrations, and single points in four functionals, in PySCF (5 atoms): 66 s on 4 vCPUs (AMD EPYC).", "search for a reaction's path, with the learned potential OrbMol-v2 (33 atoms): 2,280 s on 16 vCPUs (AMD EPYC).", "ωB97X-D3(BJ) saddle search and vibrations, and single points in four functionals, in PySCF (33 atoms): 22,715 s on 16 vCPUs (AMD EPYC).", "ωB97X-D3(BJ) descents from a saddle, in PySCF (33 atoms): 7,630 s on 16 vCPUs (AMD EPYC).", "ωB97X-D3(BJ) relaxation of a complex, its vibrations, and single points in four functionals, in PySCF, 2 runs (33 atoms): 7,172 to 8,928 s each on 16 vCPUs (AMD EPYC)."]}